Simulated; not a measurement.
{"property": "ideal tensile strength", "host": "ZnO", "host_structure": "wurtzite", "load": "tension along [0 0 0 1]", "hydrostatic_pressure_GPa": 4, "series": ["The ideal strength of wurtzite ZnO in tension along [0 0 0 1], by pressure"], "definition": "The crystal is stretched along [0 0 0 1], which is z, with its atoms and the other five stresses relaxed. The x axis is along [2 -1 -1 0]. The pressure, which is negative in tension, is applied first and kept. Strains are from that state, and stresses are beyond it. The ideal strength is the first peak of the true stress against the engineering strain, along a path that keeps the cell's periodicity and the symmetry that the load leaves. It is an upper bound for a crystal with no defects, and real ones usually fail far below it.", "method": "r²SCAN, PBEsol and RPBE each relaxed the crystal and followed its own path, in VASP 6.6.1 (a patched build), in a cell of 4 atoms with 3,000 k-points and Gaussian smearing of 0.1 eV. All values are from plane waves to 600 eV and the PAW datasets Zn_GW and O_GW_new. Stresses were corrected for the basis's Pulay stress. An optimiser of ours relaxed whatever the load's symmetry leaves free, until what was left should change the stress by about 1% or 0.02 GPa, though a point, even the peak, can be some 6% high where the crystal is about to give way. The highest point was then nudged, within that symmetry, and relaxed again more tightly. A fall of under 2% or 0.03 GPa isn't counted as a peak. The peak is the highest calculated point, so its strain can be off by half a step, and its stress can be about 2% low. HSE06 is a single point at r²SCAN's peak, on 144 k-points. Its stress is the slope of its energy along that path, with r²SCAN's change to the finer mesh added, so it only estimates its own peak. The runs had no spin, and at the highest stress a start from parallel moments found no lower state. r²SCAN's path was tested near its highest stress, and further back if it was unstable there. The test took the phonons by finite displacements (Phonopy), at the 8 wavevectors of a supercell of 32 atoms with 81 k-points, and long waves in every direction from the elastic constants under that stress. It misses instabilities at other wavevectors, and any that has healed by that strain. Wavevectors are in the conventional cell's reciprocal vectors. Gaps are those on the k-mesh. There is no spin–orbit coupling, zero-point motion or temperature.", "known_errors": "Values of this sort haven't been checked against measurements. In a sample of cases, a finer k-mesh with less smearing moved most peaks by under 1%, but several metals' by up to 7%. Where a curve pauses, the mesh can also decide whether that pause counts as the first peak, and so change the value severalfold. Single points in a second code, our DFT code, on the same structures gave most peak stresses within 2%, and all over 1 GPa within 6%. Where PBEsol's peak was estimated in the same way as HSE06's, as a test, it missed that functional's own by 1% at the median, but by over 10% in a few cases.", "peak_stress_GPa": {"r2SCAN": 34.8, "PBEsol": 34.3, "RPBE": 23.4, "HSE06": 31.7}, "agreement": "The methods span 11.4 GPa, or 37% of their mean size.", "strain_at_the_peak_percent": {"r2SCAN": 20.0, "PBEsol": 20.0, "RPBE": 15.9}, "how_the_path_ends": {"r2SCAN, PBEsol and RPBE": "The stress passes through a smooth peak."}, "earlier_instability": "In r²SCAN no tested phonon or long wave is clearly unstable at a strain of 18.8%, where the stress is 99% of its highest.", "unstrained_crystal": {"space_group": "P6_3mc (186)", "conventional_cell_to_which_the_indices_refer": {"r2SCAN": {"a_ang": 3.213, "c_ang": 5.172, "gamma": 120.0}, "PBEsol": {"a_ang": 3.203, "c_ang": 5.171, "gamma": 120.0}, "RPBE": {"a_ang": 3.285, "c_ang": 5.297, "gamma": 120.0}}, "structure_r2SCAN": {"cell_ang": [[3.213, 0.0, 0.0], [-1.607, 2.783, 0.0], [0.0, 0.0, 5.172]], "atoms_ang": ["Zn 0.000 1.855 -0.008", "Zn 1.607 0.928 2.578", "O 0.000 1.855 1.957", "O 1.607 0.928 4.543"]}}, "path_r2SCAN": {"columns": ["strain_percent", "stress_GPa", "enthalpy_meV_per_atom", "volume_change_percent", "strain_along_x_percent", "strain_along_y_percent", "the_Zn–O_bond_that_stretches_most_ang", "gap_eV"], "rows": ["0.0 | -0.01 | 0.0 | 0.0 | 0.0 | 0.0 | 1.965 | 1.27", "1.0 | 1.43 | 0.6 | 0.3 | -0.4 | -0.4 | 1.966 | 1.25", "2.5 | 3.77 | 3.3 | 0.7 | -0.9 | -0.9 | 1.968 | 1.21", "5.0 | 8.03 | 13.7 | 1.3 | -1.8 | -1.8 | 1.974 | 1.14", "7.5 | 12.9 | 32.0 | 2.0 | -2.6 | -2.6 | 1.985 | 1.04", "10.0 | 18.4 | 58.8 | 3.0 | -3.3 | -3.3 | 2.006 | 0.92", "12.5 | 23.7 | 94.2 | 3.8 | -4.0 | -4.0 | 2.028 | 0.77", "15.0 | 28.9 | 138.1 | 5.0 | -4.4 | -4.4 | 2.064 | 0.6", "17.5 | 33.3 | 189.4 | 6.6 | -4.8 | -4.8 | 2.111 | 0.41", "18.8 | 34.5 | 217.3 | 7.9 | -4.7 | -4.7 | 2.156 | 0.33", "20.0 | 34.8 | 245.8 | 9.2 | -4.6 | -4.6 | 2.204 | 0.28", "21.2 | 33.6 | 274.0 | 11.2 | -4.2 | -4.2 | 2.277 | 0.28", "22.5 | 10.4 | 292.4 | 23.6 | 0.5 | 0.5 | 2.949 | 1.11"]}, "tests_of_stability_r2SCAN": {"columns": ["strain_percent", "lowest_phonon", "stiffness_of_the_softest_long_wave_GPa"], "rows": ["18.8 | 2.10 THz at q = (0, 0, 0.5) | 13.1"]}, "path_PBEsol_strain_percent_and_stress_GPa": "0.0 0.0; 1.0 1.39; 2.5 3.71; 5.0 7.99; 7.5 12.8; 10.0 17.9; 12.5 23.1; 15.0 28.2; 17.5 32.5; 20.0 34.3; 20.6 33.8", "path_RPBE_strain_percent_and_stress_GPa": "0.0 -0.06; 1.0 1.39; 2.5 3.6; 5.0 7.61; 7.5 11.9; 10.0 16.3; 12.5 20.2; 15.0 23.1; 15.9 23.4; 16.2 23.4; 16.9 23.0; 17.5 22.1", "at_the_highest_stress_r2SCAN": {"space_group": "P6_3mc (186)", "stresses_xx_yy_zz_yz_xz_xy_GPa_tension_positive": [0.01, 0.01, 34.8, 0.0, 0.0, 0.0], "bonds_in_the_cell_with_their_lengths_unstrained_and_here_ang": ["2 Zn–O: 1.97 to 2.20", "6 Zn–O: 1.96 to 1.98"], "structure": {"cell_ang": [[3.066, 0.0, 0.0], [-1.533, 2.655, 0.0], [0.0, 0.0, 6.206]], "atoms_ang": ["Zn 0.000 1.770 0.068", "Zn 1.533 0.885 3.171", "O 0.000 1.770 2.272", "O 1.533 0.885 5.375"]}}, "gaps_there_on_HSE06's_mesh_eV": {"HSE06": 1.4, "r2SCAN": 0.27}, "run_times": ["r²SCAN relaxation of the crystal, in VASP, 2 runs (4 atoms): 239 to 609 s each on 16 vCPUs (AMD EPYC).", "r²SCAN relaxations along the path, in VASP (4 atoms): 1,328 s on 16 vCPUs (Intel Xeon).", "r²SCAN single point at the peak, and a trial of moments, in VASP (4 atoms): 164 s on 16 vCPUs (Intel Xeon).", "HSE06 single point at the peak, in VASP (4 atoms): 617 s on 32 vCPUs (AMD EPYC).", "r²SCAN single point at the peak, in VASP (4 atoms): 21 s on 16 vCPUs (AMD EPYC).", "r²SCAN phonons and stiffness of the unstrained crystal, in VASP (32 atoms): 4,024 s on 32 vCPUs (AMD EPYC).", "r²SCAN phonons and stiffness of the strained crystal, in VASP (32 atoms): 3,252 s on 32 vCPUs (AMD EPYC).", "PBEsol relaxation of the crystal, in VASP (4 atoms): 62 s on 16 vCPUs (Intel Xeon).", "PBEsol relaxations along the path, in VASP (4 atoms): 465 s on 16 vCPUs (Intel Xeon).", "RPBE relaxation of the crystal, in VASP (4 atoms): 88 s on 16 vCPUs (AMD EPYC).", "RPBE relaxations along the path, in VASP (4 atoms): 440 s on 16 vCPUs (AMD EPYC)."]}